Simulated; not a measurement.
{"formula": "ScMg12", "space_group": "I4/mmm", "property": "orbital make-up of the electronic states", "method": {"name": "r²SCAN, with Löwdin's projections of the states", "program": "our DFT code", "known_error": "In our tests on 61 crystals, our DFT code and VASP agreed within 0.05 eV on a centre and 1 point on a share nine times in ten, but another choice of orbitals often changes a share by 10 to 60% of itself, and typically moves a centre by 0.1 eV, or by 0.3 for an early metal's d and 0.7 for a metal's p."}, "notes": ["Our DFT code projects the states on free atoms' orbitals, made orthogonal by Löwdin's method, and our own script averages over energy, so counts and shares are approximate.", "A shell's centre is the mean energy of the middle 80% of its filled states, over all its element's atoms, and its marks are the means around their 10% and 90% points. Its count includes its share of the bonds, so a formally empty shell has one too.", "Energies are from the Fermi level, and states are counted down to −17 eV. A shell may have gaps between its marks, so its centre is a mean and needn't be a level. Weight in a distant band can pull a mark far out, and the centre too.", "Densities of states are of both spins, and are converged to about 5%, except beside narrow peaks and in dips. Those at the Fermi level are averaged over about 0.1 eV, so beside a steep edge they take in its tail.", "The d shell of Sc is wide enough to take in part of the neighbours' states, so its weight in the filled states and at the Fermi level can be too high."], "caution": "Some of these results are doubtful; see the notes after them.", "values": {"filled_shells": {"Sc 3d": {"electrons_per_atom": 2.1, "centre_eV": -0.84, "lower_mark_eV": -2.7, "upper_mark_eV": -0.1}}, "states_at_the_fermi_level_per_eV_per_atom": 0.42, "mean_states_per_eV_per_atom_in_ranges_from_the_fermi_level": {"−1.5 to 0 eV": 0.47, "−0.3 to 0 eV": 0.42, "0 to 0.3 eV": 0.4, "0 to 1.5 eV": 0.55}, "shares_at_the_fermi_level_percent": {"Sc 3d": 29, "the rest": 71}, "states_at_the_fermi_level_per_eV_per_atom_of_its_element": {"Sc 3d": 1.59}}, "structure": {"cell": {"a": 10.18, "c": 5.806}, "sites": [["Sc", "2a", 0, 0, 0], ["Mg", "8f", 0.25, 0.25, 0.25], ["Mg", "8i", 0.3496, 0, 0], ["Mg", "8j", 0.2916, 0.5, 0]], "relaxed_in": "r²SCAN", "starting_structure": "a guess, made by putting other elements into another crystal's structure, and relaxing or resizing it with learned potentials"}, "ground_state": {"method": "r²SCAN", "program": "our DFT code", "energy_above_hull_meV_per_atom": 56, "magnetic_order": "none"}, "notes_on_the_results": {"notes": ["Within 1.5 eV of the Fermi level the density of states, per eV and atom and averaged over about 0.1 eV, is highest (0.91) at +1.00 eV. Within 1.5 eV of the Fermi level it is lowest (0.38) at +0.55 eV.", "The rest of the states lies in shells that aren't named, such as most elements' outer s, or in no orbital, as between the atoms. At the Fermi level it is so large that the named shells are a poor description. Most metals' empty p shells aren't projected on, so their neighbours' counts and shares take in part of that weight."]}, "run_times": {"this_property": ["Our DFT code, r²SCAN single point with density of states (13 atoms, 7×7×7 k-mesh, 13×13×13 k-mesh for the density of states): 32 s on 16 vCPUs (AMD EPYC)."]}}